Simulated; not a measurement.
{"reaction": "W(OH)2Cl3 + H2O → W(OH)3Cl2 + HCl", "what": "Protolysis in the gas: the OH of H2O takes the place of Cl on W, and that leaves with its H.", "about": "One reaction of two uncharged molecules in the gas. The first is a precursor for atomic layer or chemical vapour deposition, a fragment of one or the product of its earlier exchanges, and the other a co-reactant, etchant, by-product or radical that it may meet. Such reactions run where doses overlap, and are only analogues of those on a surface. The reaction was listed by rule, so the same pair may react faster in another way, and its molecules may never have been made. Each is taken as a monomer, though some, such as BH3 and many of Al's, dimerise. Formulas show which atoms are joined, and no multiple bonds.", "method": {"program": "PySCF 2.15.1, in Gaussian basis sets with density fitting. Elements beyond Kr have scalar-relativistic core potentials, and lighter ones no relativity.", "search": "The learned potential OrbMol-v2 searched each molecule's shapes, conformers and spins. It sought the path from random guesses with the bonds half made, and by drawing the free molecules together, and followed each saddle down on both sides. Isomers of one complex are taken to interconvert freely.", "structures": "The lowest few forms of each molecule and the lowest path's saddles were relaxed in ωB97X-D3(BJ), in def2-TZVP with def2-SVP on C and H. So were that path's intermediates, and the reactants' complex and the deepest one where the potential binds them by over 34 kJ/mol, in one whole spin. That functional also gave the harmonic vibrations (by finite differences), the dipoles, the Mayer bond orders and the Hirshfeld charges, whose free atoms are spherical, spin-restricted Hartree–Fock ones.", "energies": "Single points on those structures in def2-TZVPD, with no counterpoise correction. ωB97M-V is the main method, and each molecule has the spin that is lowest in it. Open shells are unrestricted, and so is a singlet saddle, pair's complex or molecule with a partly filled d shell, where ωB97X-D3(BJ) finds that lower. Those states were tested for stability only in that functional, from which the others start. The d⁰ molecules of Cr, Ru and Os were tested too, unless a doubt says otherwise, but are taken as open shells only where all four functionals prefer that by 8 kJ/mol or more, since exact exchange favours it. Other singlet molecules are restricted and untested. r²SCAN has no exact exchange, and usually puts barriers too low. Spin–orbit coupling is left out, but for the levels of free O, OH and halogen atoms, which are from separate first-order PBE0 runs in our DFT code.", "CCSD(T)": "On restricted Hartree–Fock orbitals with a frozen core, in def2-TZVPP, plus MP2's change on going to def2-QZVPP. It isn't extrapolated to a complete basis. Transition metals' outer s and p shells, and the d shells of Ga to Br and In to I, are correlated in these valence bases with no counterpoise correction, which overbinds their saddles and complexes (by up to 26 kJ/mol, or 39%, in a few tests in MP2).", "thermal_terms": "Ideal gases at 1 bar, of rigid rotors with unscaled harmonic vibrations, each in one conformer. The entropy of modes under about 100 cm⁻¹ is damped by Grimme's formula. All the methods share these terms.", "rates": "Transition-state theory from the free reactants over each saddle, with Eckart's tunnelling. That is in series with their meeting, as hard spheres 5 Å across, and with the products' parting, by detailed balance with such a meeting (or for a single product, with its falling apart at kT/h). They're forward rates, in the limit of high pressure, with any complex in a steady state. An error of 10 kJ/mol changes one eightfold at 300 °C. The shared entropies' error can be tenfold too, and isn't in the spread."}, "known_errors": ["Against measurements on small molecules, ωB97M-V missed three of our five marks. Its reaction enthalpies are off by 7 kJ/mol on average (8%) in 27 cases with no transition metal, which passed, and by 20 (24%) in 14 with one, which missed. Its 16 rates of abstraction are off threefold on average, which passed. Its 12 other rates are off twentyfold, and their changes between like cases by 106%, which missed. The worst are its only two of transition metals: Ti(NMe2)4 with NH3 is ten million times too slow, for no known reason, and Fe(CO)4 with H2, which changes spin, 20,000 times too fast. Its 20 activation energies are off by 7 kJ/mol (42%), which missed. In that order CCSD(T), which lacks that Ti case, is off by 6%, 16%, elevenfold, eightfold and 21%. Four more cases have no calculated rate. Nearly all the rates are of silanes and germanes, and none is of Mo, W, Ru, Rh or Ir, nor of an exchange between centres, a silylation, an addition to an oxo or a transfer of O.", "In 47 random cases with a rate, most of them small, a separate search from other random starts gave one over ten times higher in 1 (2%), by 300,000 times, and over ten times lower in 2.", "DFT refines only the potential's lowest saddle for a stage, unless that fails. "], "molecules": {"W(OH)2Cl3": {"spin": "doublet", "reacting_bonds": ["W–Cl 2.37 Å, order 0.90"], "charges_e": ["W +0.66"], "dipole_D": 2.5, "symmetry_number": 1}, "H2O": {"spin": "singlet", "reacting_bonds": ["H–O 0.96 Å, order 1.00"], "dipole_D": 2.05, "symmetry_number": 2}, "W(OH)3Cl2": {"spin": "doublet", "reacting_bonds": ["W–O 1.86 Å, order 1.21"], "charges_e": ["W +0.72"], "dipole_D": 2.52, "symmetry_number": 1}, "HCl": {"spin": "singlet", "reacting_bonds": ["H–Cl 1.28 Å, order 0.99"], "dipole_D": 1.26, "symmetry_number": 1}}, "reaction_enthalpy_at_298_K_kJ_mol": {"ωB97M-V": 3.9, "PW6B95-D3(BJ)": 10.1, "PBE0-D3(BJ)": 10.7, "r²SCAN-D4": 5.8, "CCSD(T)": 5.2, "range": "6.8 kJ/mol, of values near zero", "signs": "agree"}, "of_which_zero_point_kJ_mol": -5.2, "reaction_entropy_at_298_K_J_mol_K": -6.8, "ωB97M-V_reaction_free_energy_at_1_bar_kJ_mol": {"100 °C": 6.3, "200 °C": 6.7, "300 °C": 7.0, "400 °C": 7.2}, "paths": [{"whole_spin": "doublet", "tries": 312, "path": "The lowest found. A lower one may exist.", "stages": [{"saddle_between": "the reactants' complex and the products' complex, by descents in DFT", "imaginary_mode_cm-1": "386i", "enthalpy_over_the_free_reactants_at_298_K_kJ_mol": {"ωB97M-V": 3.8, "PW6B95-D3(BJ)": 8.6, "PBE0-D3(BJ)": 2.8, "r²SCAN-D4": -6.3, "CCSD(T)": 4.2, "range": "14.9 kJ/mol, of values near zero", "signs": "differ"}, "of_which_zero_point_kJ_mol": -0.4, "entropy_at_298_K_J_mol_K": -159.5, "parting": ["W–Cl 2.76 Å, order 0.38", "H–O 1.46 Å, order 0.21"], "forming": ["W–O 1.99 Å, order 0.86", "H–Cl 1.39 Å, order 0.72"], "charge_on_the_first_reactants_atoms_e": -0.02, "spin_on_them": 0.99, "structure_Å": "W 0.00 0.00 0.00; Cl -1.38 -0.07 -1.88; Cl 1.08 0.43 2.01; Cl 1.84 1.62 -1.28; O -1.31 -0.92 0.95; H -1.15 -0.97 1.91; O 1.15 -1.29 -0.59; H 1.90 -1.27 -1.19; O -0.52 1.92 0.06; H -1.25 2.12 -0.54; H 0.73 2.19 -0.65"}], "lowest_complexes_found": [{"what": "the reactants' complex", "enthalpy_over_the_free_reactants_at_298_K_kJ_mol": {"ωB97M-V": -69.3, "PW6B95-D3(BJ)": -63.8, "PBE0-D3(BJ)": -63.4, "r²SCAN-D4": -68.8, "range": "5.9 kJ/mol, 9% of their mean size", "signs": "agree"}, "entropy_at_298_K_J_mol_K": -141.6, "parting": ["W–Cl 2.43 Å, order 0.83", "H–O 0.97 Å, order 0.95"], "forming": ["W–O 2.27 Å, order 0.36", "H–Cl 2.72 Å, order 0.02"], "charge_on_the_first_reactants_atoms_e": -0.23, "spin_on_them": 0.99}]}], "rates": {"°C": [100, 200, 300, 400], "log10_rate_constant_cm3_per_molecule_and_s": {"ωB97M-V": [-15.2, -14.9, -14.7, -14.5], "PW6B95-D3(BJ)": [-15.9, -15.5, -15.2, -14.9], "PBE0-D3(BJ)": [-15.1, -14.9, -14.7, -14.5], "r²SCAN-D4": [-13.9, -13.9, -13.8, -13.8], "CCSD(T)": [-15.3, -15.0, -14.8, -14.6], "range": [2.0, 1.6, 1.4, 1.1]}, "ωB97M-V_log10_chance_per_collision": [-6.0, -5.7, -5.5, -5.4], "ωB97M-V_limited_at_300_°C_by": "a saddle", "ωB97M-V_tunnelling_factor_at_the_highest_saddle": [1.1, 1.1, 1.1, 1.0]}, "doubts": ["An open 5d shell has strong spin–orbit coupling, which is left out, and can move these energies by tens of kJ/mol."], "run_times": ["search over shapes, conformers and spins, with the learned potential OrbMol-v2, 4 runs (2 to 9 atoms): 10 to 55 s each on 4 vCPUs (AMD EPYC, Intel Xeon).", "ωB97X-D3(BJ) relaxations and vibrations, and single points in four functionals, in PySCF (8 atoms): 2,306 s on 16 vCPUs (AMD EPYC).", "ωB97X-D3(BJ) relaxations and vibrations, and single points in four functionals, in PySCF, 2 runs (2 to 3 atoms): 8 to 18 s each on 4 vCPUs (AMD EPYC).", "ωB97X-D3(BJ) relaxations and vibrations, and single points in four functionals, in PySCF (9 atoms): 1,287 s on 8 vCPUs (AMD EPYC).", "search for a reaction's path, with the learned potential OrbMol-v2, 2 runs (11 atoms): 151 to 284 s each on 16 vCPUs (Intel Xeon).", "ωB97X-D3(BJ) saddle search and vibrations, and single points in four functionals, in PySCF (11 atoms): 2,288 s on 8 vCPUs (AMD EPYC).", "ωB97X-D3(BJ) relaxation of a complex, its vibrations, and single points in four functionals, in PySCF (11 atoms): 1,932 s on 8 vCPUs (AMD EPYC).", "CCSD(T) in a triple-zeta basis, and MP2 in that and a quadruple-zeta one, in PySCF (11 atoms): 10,907 s on 32 vCPUs (AMD EPYC).", "CCSD(T) in a triple-zeta basis, and MP2 in that and a quadruple-zeta one, in PySCF, 2 runs (8 to 9 atoms): 5,466 to 5,990 s each on 16 vCPUs (AMD EPYC, Intel Xeon).", "CCSD(T) in a triple-zeta basis, and MP2 in that and a quadruple-zeta one, in PySCF, 2 runs (2 to 3 atoms): 4 to 5 s each on 4 vCPUs (AMD EPYC)."]}